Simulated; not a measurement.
{"property": "how strain changes a point defect's energies", "host": "β-Ga2O3", "formula": "Ga2O3", "defect": "C on a site of O paired with C on a site of O", "symbol": "C_O–C_O", "method": "Plane-wave PAW DFT, in a supercell of 170 sites with one k-point away from Γ, Gaussian smearing of 0.01 eV and no symmetry, at 0 K and without vibrations, dispersion or spin–orbit coupling. Each charge starts from its own lowest site, structure and spin, which a search of many sites, rebonded shapes and random moves had found in r²SCAN and HSE06, without strain and with an older build. HSE06 relaxed the atoms to 0.005 eV/Å without strain, and to 0.01 at each strain of the series. DD-r²SCAN and r²SCAN each moved the atoms again, without strain. Each method has its own lattice and elastic constants, and its cutoff's middle is 510 eV in HSE06, 570 eV in DD-r²SCAN and 570 eV in r²SCAN. DD-r²SCAN is a dielectric-dependent global hybrid on r²SCAN, whose 26.5% of exact exchange is the inverse of r²SCAN's optical permittivity. G₀W₀ gives only the slope of the host's gap, on r²SCAN's orbitals and lattice and among 4×2×2 k-points, and warned that its gap or screening isn't converged. Each relaxed cell was searched for lower electronic states, with an open shell's net spin held. A strained one starts from the unstrained structure and magnetic order, so another form may come lower under strain. Dipoles come from the stress less the perfect supercell's, averaged over the defect's own symmetry. Charged formation energies have Kumagai and Oba's correction, with r²SCAN's static permittivity and its slope in the strain. Their dipoles take the band edge's own slope, in place of the program's estimated offset.", "known_error": "Against measurements, and as a share of their mean size, HSE06 missed the volumes of 12 dopants in Si, Ge, GaAs and diamond by 20% on average, the pressure shifts of 16 levels in Si, Ge, GaAs and InP by 19%, and the traceless dipoles of 6 defects in Si and diamond by 26%, with every clear sign right. Most of those levels' shifts are largely the band's own. No other host was checked, and so no oxide or nitride.", "definitions": "Strain and stress are positive in tension. The conventional cell's a lies along x and its b in the plane of x and y, and tensors are listed as xx, yy, zz, yz, xz and xy. The elastic dipole is minus the formation energy's slope in the strain, with the atoms' chemical potentials fixed. The relaxation volume is that energy's slope in the pressure, where 1 Å³ is 6.24 meV/GPa. It's the crystal's change of volume at a fixed number of sites. An atom's listed neighbours are only its nearest, and may leave out bonds that are over about a tenth longer. A charged defect's values depend on where its electrons go, and have the Fermi level tied to the valence band's top unless they name the conduction band. Where a strain splits either edge, dipoles and slopes take its mean, while the series takes the highest valence state and the lowest conduction one. Under biaxial strain the crystal is a film on the named plane with a free face, and under uniaxial stress a bar along the named direction with free sides, both by linear elasticity. The values hold only for the printed form and its copies under the host's symmetry. Any form on an unlike site or along an unlike bond wasn't strained, though it can lie close in energy and have slopes of the other sign.", "notes": ["By the search it can also take the charge -2, +4 and +6, at which it wasn't strained.", "All the methods share a supercell and k-point that needn't have the host's symmetry. Where an unpaired electron has nearly equal orbitals to choose from, that can pick one or turn the dipole."], "host_crystal": {"space_group": "C2/m", "a_b_c_Å": {"HSE06": [12.279, 3.042, 5.808], "DD-r²SCAN": [12.163, 3.017, 5.77], "r²SCAN": [12.256, 3.04, 5.809]}, "β_in_HSE06_degrees": 103.8, "volume_per_atom_Å3": {"HSE06": 10.53, "DD-r²SCAN": 10.28, "r²SCAN": 10.51}, "bulk_modulus_GPa": {"HSE06": 181, "DD-r²SCAN": 197, "r²SCAN": 181}, "elastic_constants_in_HSE06_GPa": {"C11": 246, "C12": 127, "C13": 135, "C15": -19, "C22": 357, "C23": 81, "C25": 14, "C33": 358, "C35": 8, "C44": 52, "C46": 18, "C55": 76, "C66": 99}, "band_gap_eV": {"HSE06": 4.19, "DD-r²SCAN": 5.74, "r²SCAN": 3.02}, "gap_under_pressure_meV_per_GPa": {"HSE06": 46.3, "DD-r²SCAN": 44.7, "r²SCAN": 45.0, "G₀W₀": 53.8}, "dipole_to_add_per_unit_charge_for_the_conduction_band_in_HSE06_eV": [8.4, 7.8, 9.0, 0.0, -0.6, 0.0]}, "states": [{"charge": 2, "net_spin_μB": 0, "structure_in_HSE06": {"point_group_within_0.1_Å": "1", "in_words": "One C lies between the sites, with 1 C at 1.24 Å and 1 Ga at 2.02 Å. One C has 1 C at 1.24 Å and 1 Ga at 2.01 Å, and lies 0.41 Å from a site of O, which in the perfect crystal has 3 neighbours at a mean 1.91 Å. A site of O, which in the perfect crystal has 3 neighbours at a mean 1.91 Å, is empty, with 3 Ga at 2.08 to 2.27 Å from its middle. The host's other largest moves are Ga by 0.33 Å.", "nearest_atoms_Å": ["C 0.03 -0.01 -0.26", "C 1.04 -0.72 -0.39", "Ga 1.92 -0.81 1.42", "Ga -1.49 0.69 -1.38", "Ga -1.43 2.42 2.01", "Ga -1.46 -1.00 2.05"]}, "Bader_charges_and_volumes_in_HSE06": "C -0.63 e and 13.2 Å³; C -0.55 e and 11.7 Å³; the perfect host's Ga +2.01 e and 7.7 Å³; the perfect host's O -1.34 e and 12.4 Å³", "elastic_dipole_eV": {"HSE06": [3.3, 13.1, 17.6, -2.5, 1.1, 2.4], "DD-r²SCAN": [3.9, 14.3, 18.1, -2.8, 1.4, 2.6], "r²SCAN": [3.0, 12.5, 16.5, -2.7, 1.1, 2.5]}, "relaxation_volume_Å3": {"HSE06": 8.9, "DD-r²SCAN": 8.7, "r²SCAN": 8.3}, "relaxation_volume_with_the_Fermi_level_at_the_conduction_band_Å3": {"HSE06": 23.7, "DD-r²SCAN": 23.0, "r²SCAN": 22.7}, "slopes_of_the_formation_energy": {"meV_per_%_of_biaxial_strain": {"(0 0 1)": {"HSE06": -59, "DD-r²SCAN": -69, "r²SCAN": -53}}, "meV_per_%_of_strain_under_uniaxial_stress": {"[1 0 0]": {"HSE06": 57, "DD-r²SCAN": 56, "r²SCAN": 57}}}}, {"charge": 1, "net_spin_μB": 1, "structure_in_HSE06": {"point_group_within_0.04_Å": "-1", "in_words": "One C lies between the sites, with 1 C at 1.30 Å and 1 Ga at 1.98 Å. A second has the same distances. A site of O, which in the perfect crystal has 3 neighbours at a mean 1.91 Å, is empty, with 3 Ga at 2.02 to 2.16 Å from its middle. A second has the same distances. The largest moments, in μB, are 0.20 on C and 0.20 on C.", "nearest_atoms_Å": ["C -0.57 0.20 0.20", "C 0.60 -0.20 -0.20", "Ga -1.69 0.73 -1.34", "Ga 1.73 -0.73 1.34", "Ga 1.52 0.86 -1.80", "Ga -1.49 -0.86 1.80", "Ga -1.57 2.41 1.96", "Ga 1.61 -2.41 -1.96"]}, "Bader_charges_and_volumes_in_HSE06": "C -0.75 e and 12.6 Å³; C -0.76 e and 12.6 Å³", "elastic_dipole_eV": {"HSE06": [2.2, 11.0, 13.4, 0.2, 3.7, 3.3], "DD-r²SCAN": [2.5, 11.7, 14.1, -0.5, 4.1, 3.5], "r²SCAN": [2.3, 10.7, 12.7, -0.2, 3.8, 3.3]}, "relaxation_volume_Å3": {"HSE06": 7.0, "DD-r²SCAN": 6.8, "r²SCAN": 6.7}, "relaxation_volume_with_the_Fermi_level_at_the_conduction_band_Å3": {"HSE06": 14.4, "DD-r²SCAN": 14.0, "r²SCAN": 14.0}, "slopes_of_the_formation_energy": {"meV_per_%_of_biaxial_strain": {"(0 0 1)": {"HSE06": -55, "DD-r²SCAN": -61, "r²SCAN": -56}}, "meV_per_%_of_strain_under_uniaxial_stress": {"[1 0 0]": {"HSE06": 41, "DD-r²SCAN": 40, "r²SCAN": 37}}}}, {"charge": -1, "net_spin_μB": 1, "structure_in_HSE06": {"point_group_within_0.04_Å": "2/m", "in_words": "One C has 1 C at 1.46 Å and 3 Ga at 1.99 to 2.00 Å, and lies 0.68 Å from a site of O, which in the perfect crystal has 3 neighbours at a mean 1.87 Å. A second has the same distances. The largest moments, in μB, are 0.24 on C and 0.24 on C.", "nearest_atoms_Å": ["C -0.23 0.00 0.70", "C 0.23 0.00 -0.69", "Ga 2.19 0.00 -1.03", "Ga -0.72 -1.49 -1.61", "Ga 0.71 -1.50 1.62", "Ga -0.71 1.50 -1.61", "Ga 0.71 1.49 1.62", "Ga -2.19 0.00 1.04"]}, "Bader_charges_and_volumes_in_HSE06": "C -1.05 e and 11.5 Å³; C -1.05 e and 11.5 Å³", "elastic_dipole_eV": {"HSE06": [12.7, 12.1, 0.7, 0.0, 1.5, 0.0], "DD-r²SCAN": [14.1, 12.9, 1.0, 0.0, 1.7, 0.0], "r²SCAN": [13.0, 11.9, 0.5, 0.0, 1.8, 0.0]}, "relaxation_volume_Å3": {"HSE06": 8.2, "DD-r²SCAN": 8.4, "r²SCAN": 8.3}, "relaxation_volume_with_the_Fermi_level_at_the_conduction_band_Å3": {"HSE06": 0.8, "DD-r²SCAN": 1.2, "r²SCAN": 1.1}, "slopes_of_the_formation_energy": {"meV_per_%_of_biaxial_strain": {"(0 0 1)": {"HSE06": -245, "DD-r²SCAN": -266, "r²SCAN": -249}}, "meV_per_%_of_strain_under_uniaxial_stress": {"[1 0 0]": {"HSE06": -94, "DD-r²SCAN": -107, "r²SCAN": -100}}}}], "levels": [{"transition": "(+2/+1)", "above_the_valence_band_eV": {"HSE06": 2.86, "DD-r²SCAN": 3.55, "r²SCAN": 1.93}, "growth_of_its_distance_from_the_valence_band_meV_per_GPa": {"HSE06": -12, "DD-r²SCAN": -12, "r²SCAN": -10}, "growth_of_its_distance_from_the_conduction_band_meV_per_GPa": {"HSE06": 58, "DD-r²SCAN": 56, "r²SCAN": 55}}, {"transition": "(+1/-1)", "notes": ["These charges' lowest forms are different centres, on unlike sites, along unlike axes or with their parts exchanged. So this level and its shifts hold only if the defect can move from one to the other."], "above_the_valence_band_eV": {"HSE06": 2.92, "DD-r²SCAN": 3.68, "r²SCAN": 2.07}, "growth_of_its_distance_from_the_valence_band_meV_per_GPa": {"HSE06": 4, "DD-r²SCAN": 5, "r²SCAN": 5}, "growth_of_its_distance_from_the_conduction_band_meV_per_GPa": {"HSE06": 42, "DD-r²SCAN": 40, "r²SCAN": 40}}], "agreement_of_the_methods": "Each of the defect's volumes and slopes has 3 methods. Of the 16 that aren't close to zero, they agree on every sign, and their range is a median 7% of the largest size. They differ on the order of the charges' volumes.", "series_in_HSE06": {"hydrostatic_pressure": {"volume_change_%": [-1.5, 0.0, 1.5], "pressure_GPa": [2.8, 0.0, -2.63], "band_gap_eV": [4.316, 4.19, 4.065], "charge_+2": {"change_in_formation_energy_meV": [152, 0, -156], "the_same_at_the_conduction_band_meV": [404, 0, -407], "mean_distance_from_C_to_its_1_nearest_C_Å": [1.239, 1.24, 1.241]}, "charge_+1": {"change_in_formation_energy_meV": [117, 0, -121], "the_same_at_the_conduction_band_meV": [243, 0, -246], "mean_distance_from_C_to_its_1_nearest_C_Å": [1.296, 1.297, 1.297]}, "charge_-1": {"change_in_formation_energy_meV": [142, 0, -139], "mean_distance_from_C_to_its_1_nearest_C_Å": [1.462, 1.464, 1.466]}, "(+2/+1)_above_the_valence_band_eV": [2.821, 2.856, 2.892], "(+1/-1)_between_different_centres_above_the_valence_band_eV": [2.931, 2.919, 2.91]}, "biaxial_strain_on_(0 0 1)": {"strain_%": [-2.0, -1.0, 0.0, 1.0, 2.0], "stress_GPa": [-7.17, -3.62, 0.0, 3.62, 7.17], "volume_change_per_unit_strain": 1.39, "band_gap_eV": [4.386, 4.293, 4.19, 4.038, 3.861], "rise_of_the_valence_top_beyond_its_mean_slope_meV": [-2, -1, 0, 41, 98], "charge_+2": {"change_in_formation_energy_meV": [127, 61, 0, 22, 74], "the_same_at_the_conduction_band_meV": [518, 267, 0, -282, -584], "mean_distance_from_C_to_its_1_nearest_C_Å": [1.239, 1.239, 1.24, 1.241, 1.241]}, "charge_+1": {"change_in_formation_energy_meV": [112, 55, 0, -16, -22], "the_same_at_the_conduction_band_meV": [308, 157, 0, -168, -352], "mean_distance_from_C_to_its_1_nearest_C_Å": [1.298, 1.297, 1.297, 1.296, 1.296]}, "charge_-1": {"change_in_formation_energy_meV": [511, 250, 0, -286, -588], "mean_distance_from_C_to_its_1_nearest_C_Å": [1.459, 1.461, 1.464, 1.466, 1.468]}, "(+2/+1)_above_the_valence_band_eV": [2.842, 2.849, 2.856, 2.817, 2.759], "(+1/-1)_between_different_centres_above_the_valence_band_eV": [3.118, 3.016, 2.919, 2.784, 2.636], "notes": ["At +1% and +2%, the two levels of the charge +1 are in reverse order, so these forms give it no stable range there, though another of its centres might."]}, "uniaxial_stress_along_[1 0 0]": {"strain_%": [-1.0, 0.0, 1.0], "stress_GPa": [-1.6, 0.0, 1.59], "volume_change_per_unit_strain": 0.39, "band_gap_eV": [4.221, 4.19, 4.157], "charge_+2": {"change_in_formation_energy_meV": [-58, 0, 61], "the_same_at_the_conduction_band_meV": [4, 0, -5], "mean_distance_from_C_to_its_1_nearest_C_Å": [1.24, 1.24, 1.24]}, "charge_+1": {"change_in_formation_energy_meV": [-40, 0, 46], "the_same_at_the_conduction_band_meV": [-9, 0, 12], "mean_distance_from_C_to_its_1_nearest_C_Å": [1.297, 1.297, 1.297]}, "charge_-1": {"change_in_formation_energy_meV": [99, 0, -92], "mean_distance_from_C_to_its_1_nearest_C_Å": [1.463, 1.464, 1.464]}, "(+2/+1)_above_the_valence_band_eV": [2.874, 2.856, 2.84], "(+1/-1)_between_different_centres_above_the_valence_band_eV": [2.989, 2.919, 2.85]}}, "run_times": ["HSE06 relaxation and search for lower states of the perfect supercell, in the DFT code (170 atoms): 29 s on one H200.", "HSE06 relaxation and search for lower states, in the DFT code, 3 runs (170 atoms): 929 to 1,817 s each on 16 vCPUs (AMD EPYC, Intel Xeon).", "HSE06 relaxations and searches for lower states under strain of the perfect supercell, in the DFT code, 2 runs (170 atoms): 53 to 57 s each on one H200.", "HSE06 relaxations and searches for lower states under strain of the perfect supercell, in the DFT code (170 atoms): 91 s on one H100.", "HSE06 relaxations and searches for lower states under strain, in the DFT code, 3 runs (170 atoms): 5,870 to 12,614 s each on 16 vCPUs (AMD EPYC, Intel Xeon).", "DD-r²SCAN relaxation and search for lower states of the perfect supercell, in the DFT code (170 atoms): 42 s on one H200.", "DD-r²SCAN relaxation and search for lower states, in the DFT code, 3 runs (170 atoms): 46 to 51 s each on one H100.", "r²SCAN relaxation and search for lower states of the perfect supercell, in the DFT code (170 atoms): 139 s on 8 vCPUs (AMD EPYC).", "r²SCAN relaxation and search for lower states, in the DFT code, 3 runs (170 atoms): 162 to 487 s each on 8 vCPUs (AMD EPYC, Intel Xeon)."]}